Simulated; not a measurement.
{"formula": "ZrP2Se7", "space_group": "Fddd", "property": "effective masses", "method": {"name": "r²SCAN+rVV10 without spin–orbit coupling or phonons, as the bare bands' conductivity masses, averaged over each edge's carriers at 300 K", "program": "The DFT code and BoltzTraP2 26.3.1", "known_error": "In our tests against HSE06 with spin–orbit coupling, r²SCAN's mean masses were 8% off for the electrons of 12 semiconductors and 13% off for the holes of nine, which were mostly too light."}, "notes": ["A carrier's mass is the harmonic mean over directions.", "The distance to the next band is the least at one k-point, among the states within 0.1 eV of the edge.", "Coordinates of k are in the reciprocal axes of the conventional cell.", "The remaining notes are on the crystal's structure and ground state.", "The gap in r²SCAN+rVV10 is typically 20 to 30% too narrow, by our tests."], "values": {"electron_mass_mₑ": 1.4, "electron_masses_by_direction_mₑ": {"along c": 0.74, "along b": 1.8, "along a": 3.6}, "electron_density_of_states_mass_mₑ": 2.5, "effective_density_of_conduction_states_at_300_K_per_cm3": 1e+20, "conduction_bottom_at": "near k = (0.11, 1, 1)", "distance_to_the_next_conduction_band_eV": 0.0, "hole_mass_mₑ": 1.4, "hole_masses_by_direction_mₑ": {"along c": 0.89, "along b": 1.7, "along a": 2.5}, "hole_density_of_states_mass_mₑ": 1.8, "effective_density_of_valence_states_at_300_K_per_cm3": 6.3e+19, "valence_top_at": "Γ", "distance_to_the_next_valence_band_eV": 0.11}, "structure": {"origin_choice": 2, "cell": {"a": 8.99, "b": 15.552, "c": 31.516}, "sites": [["Zr", "16g", 0.125, 0.125, 0.0163], ["P", "32h", 0.1193, 0.3186, 0.0683], ["Se", "16f", 0.125, 0.4084, 0.125], ["Se", "32h", 0.0355, 0.2872, 0.4225], ["Se", "32h", 0.0794, 0.0027, 0.9486], ["Se", "32h", 0.0861, 0.3425, 0.7347]], "relaxed_in": "r²SCAN+rVV10", "starting_structure": "a guess, made by putting other elements into another crystal's structure, and relaxing or resizing it with learned potentials"}, "ground_state": {"method": "r²SCAN+rVV10", "program": "dft", "energy_above_hull_meV_per_atom": 5, "magnetic_order": "none"}, "run_times": {"this_property": ["r²SCAN+rVV10 single point with band energies, 7 runs (40 atoms, 15 k-points): from 16 s (bands at 1 k-point) to 7.5 min (bands at 255 k-points) on 16 vCPUs, summing to 19 min.", "BoltzTraP2, band interpolation and Boltzmann transport (40 atoms, 10 bands, 423 irreducible k-points): 5 s on 4 vCPUs (AMD EPYC).", "Together these used 5.0 vCPU-hours."]}}